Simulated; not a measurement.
{"material": "P4/mmm FeNi(001) on P4mm BaTiO₃(100)", "family": "metals on semiconductors and insulators", "design": {"substrate": "BaTiO3", "film": "FeNi", "fit": 1}, "method": "One abrupt interface between two stoichiometric slabs in vacuum, at 0 K, with the film strained to the substrate. Indices are on the axes of each space group's standard setting. Each crystal was relaxed beforehand in r²SCAN+rVV10 in VASP. The learned potential PET-MAD ranked its faces and endings, and with D3 chose the arrangement, and but for magnetic metals and some other magnets set the film's thinning and inner displacements and each slab's far face, which DFT holds as they are. r²SCAN+rVV10 in our DFT code (PAW, 480 eV, dipole correction) relaxed up to 6 Å on each side of the interface, and the same atoms of each slab alone, for up to three pairs of endings. The values are those of the pair with the highest work of separation less the cost of its two cuts, which is the potential's less what the bare slabs gain in DFT. Band edges are those of the unstrained bulk crystals in HSE06, plus any spin–orbit shift from r²SCAN in VASP, lined up by the atoms' potentials in each slab's middle, and followed to the interface along any field there.", "check_against_measurements": {"summary": "The barriers were compared with published measurements on 249 pairs, whatever face was measured and with a pair's two barriers related by its measured gap, and were 0.45 eV off for electrons and 0.53 for holes (root mean square), with the largest misses on wide gaps. Their differences between two substrates under one metal beat predicting none, though for electrons only narrowly without the gaps of over 5 eV, but those between two metals on one substrate didn't: they were 0.44 eV off against 0.38, though 70% of those measured at 0.2 eV or more had the right sign. The works were compared with those of 62 pairs, mostly from liquid drops on ceramics or glass and then raised by 28% (the median by which the solid metals' calculated surface energies exceed their liquids' measured surface tensions), and were 0.76 J/m² too high on average, most of all on nitrides, SiC and diamond, and their differences were worse than predicting none (1.04 against 0.54 J/m²). The dipole is unchecked. Where two metals' barriers were calculated to differ by 0.65 eV or more, the measured difference was typically a third of that, so a ranking of metals is the calculation's, and may not hold in real contacts. The 25 electron barriers that were calculated at 0.6 eV or less, with 1.5 eV or more for holes, were 0.5 eV too low on average. About a fifth of the library was added after this comparison: most of its magnets, ordered alloys and semimetals, every crystal of over 24 atoms, and those with Pr, Nd or a noble gas. Eleven electron barriers with those metals, seven of them Cr's, were then 0.77 eV off, or 0.43 without Cr on BN, which was 2.2 eV too low. Three more were stopped unfinished.", "properties": {"electron barrier": {"bar": "missed, with an error in a change of substrate of 0.63 eV, against a bar of 0.40 and 1.31 for predicting no change", "least_change_taken_as_resolved": "0.65 eV"}, "hole barrier": {"bar": "missed, with an error in a change of substrate of 0.80 eV, against a bar of 0.40 and 1.71 for predicting no change", "least_change_taken_as_resolved": "0.8 eV"}}, "failed": {"a barrier's change between two metals on one substrate": "an error of 0.44 eV, against a bar of 0.40 and 0.38 for predicting no change", "work of separation": "an error in a change of 1.04 J/m², against a bar of 0.45 and 0.54 for predicting no change"}}, "known_limit": "Against measurements of liquid metals on crystals with a gap, this method's works of separation did worse than predicting no change. They are those of ideal, clean faces, and can be many times the measured ones, above all on diamond, SiC and nitrides.", "warnings": ["r²SCAN often makes a magnetic metal's moments too large, as it may FeNi's.", "Nothing tests how far the two crystals would react in time, or whether this interface could be grown. Other faces, endings or oxygen contents can give very different values."], "caution": "Some of these results are doubtful; see the notes after them.", "substrate": {"formula": "BaTiO3", "space_group": "P4mm", "lattice_lengths_A": [3.976, 3.976, 4.038], "face": "(100)", "cells_in_the_ending": 1, "outer_planes_before_relaxing": "TiO₂, BaO at 2.0 Å", "on_the_relaxed_bare_face": "each element's outermost atom lies at a depth of 0.0 Å for O, 0.1 Å for Ti and 1.9 Å for Ba", "hse06_gap_eV": 3.28, "r2scan_rvv10_gap_without_spin_orbit_coupling_eV": 2.21, "spin_orbit_coupling_included": true, "bare_ionisation_energy_eV": 7.46, "bare_electron_affinity_eV": 4.17}, "film": {"formula": "FeNi", "space_group": "P4/mmm", "lattice_lengths_A": [2.498, 2.498, 3.536], "face": "(001)", "cells_in_the_ending": 1, "outer_planes_before_relaxing": "Ni, Fe at 1.8 Å", "on_the_relaxed_bare_face": "each element's outermost atom lies at a depth of 0.0 Å for Ni and 1.7 Å for Fe", "note": "The lattice lengths are the unstrained crystal's, and the bare levels the strained film's.", "bare_work_function_eV": 4.53}, "fit": "5 cells of FeNi(001) on 2 of BaTiO₃(100), with [2-10] along [011], in 32.1 Å² and 90 atoms; the film is strained by +2.2% and +0.7% in the plane and −1.6% along its normal", "values": {"electron_barrier_eV": 0.3, "hole_barrier_eV": 2.98, "work_of_separation_J_per_m2": 2.16, "shortest_distance_across_A": 1.95, "interface_dipole_eV": 0.05}, "standard_errors": {"electron_barrier_eV": 0.2, "hole_barrier_eV": 0.2, "interface_dipole_eV": 0.2}, "definitions": {"electron_barrier_eV": "The substrate's conduction edge less the Fermi level.", "hole_barrier_eV": "The Fermi level less the substrate's valence edge.", "work_of_separation_J_per_m2": "The energy to part the interface into two relaxed slabs, with the film still strained.", "shortest_distance_across_A": "The shortest distance between an atom of the substrate and one of the film.", "interface_dipole_eV": "How far joining raises the film's levels against the substrate's, from where a common vacuum level puts them.", "standard_errors": "Rough allowances for tied endings, a field in a slab, charge in r²SCAN's bands or a semimetal's gap on the k-mesh. They aren't statistical, and leave out the method's own error."}, "search": ["the learned potential PET-MAD, with D3's dispersion, relaxed 32 placings of 4 pairs of endings, and has a work of separation of 1.86 J/m² for this one", "BaTiO₃ ends, before relaxing and in one cell of its face, in TiO₂, BaO at 2.0 Å", "FeNi ends, before relaxing and in one cell of its face, in Ni, Fe at 1.8 Å", "the potential has no spin, and was given Cr in place of Fe", "in the search, magnetic FeNi kept its bulk's structure throughout"], "other_endings": ["in the same DFT with FeNi ending in Fe, Ni at 1.8 Å, which ranks 0.23 J/m² behind: electron barrier 0.24 eV, hole barrier 3.05 eV, dipole +0.37 eV and work of separation 2.00 J/m², with a bare work function of 4.79 eV for FeNi and Fe–O nearest across (its joined cell's furthest atom, of O, moved 0.29 Å; less sure, for charge in r²SCAN's own bands)"], "bonding": "shortest distance across 1.95 Å (Ni–O, the film's atom first); contacts within 1.17 times their covalent radii and 0.7 Å of both atoms' shortest: Ni–O 12.5 per nm² at 1.95–1.96 Å, Ni–Ti 3.1 per nm² at 2.32 Å", "magnetism": ["bulk FeNi is ferromagnetic, with 2.9 µB on Fe and 0.7 µB on Ni and 3.5 µB for each formula unit, which came lowest from 10 collinear starts in VASP's r²SCAN before it was relaxed, by 135 meV for each magnetic atom; longer and non-collinear orders weren't tried, and the real crystal's may differ", "in our DFT code's spheres, which differ from VASP's, its magnetic atoms nearest the interface have 0.6 to 0.8 µB on Ni, against 0.8 µB on Ni at the bare face; inside the slab they have 0.8 µB on Ni and 3.0 µB on Fe", "with spins started as in the bulk, the joined cell has 71.0 µB, and its parts 72.3"], "moments_of_the_structures_atoms_bohr_magnetons": [0.0, -0.0, -0.0, -0.0, 0.0, 0.0, -0.0, -0.0, 0.0, 0.0, -0.0, -0.0, -0.0, 0.0, 0.0, -0.0, -0.0, -0.01, 0.0, 0.0, 0.0, -0.0, -0.1, 0.02, 0.02, 0.0, -0.0, -0.0, -0.0, 0.0, 0.0, -0.0, -0.0, 0.0, 0.0, -0.0, -0.0, -0.0, 0.0, 0.0, -0.0, -0.0, -0.01, 0.0, 0.0, 0.0, -0.01, -0.15, 0.02, 0.02, 3.09, 0.79, 2.96, 0.78, 2.96, 0.8, 2.91, 0.58, 3.09, 0.79, 2.96, 0.78, 2.96, 0.79, 2.9, 0.78, 3.09, 0.79, 2.96, 0.78, 2.95, 0.79, 2.9, 0.79, 3.09, 0.79, 2.96, 0.78, 2.96, 0.79, 2.91, 0.77, 3.09, 0.79, 2.96, 0.78, 2.96, 0.79, 2.91, 0.79], "structure": {"cell_A": [[3.976, 4.038, 0.0], [-3.976, 4.038, 0.0], [0.0, 0.0, 46.08]], "symbols": "Ba O Ti O O Ba O Ti O O Ba O Ti O O Ba O Ti O O Ba O Ti O O Ba O Ti O O Ba O Ti O O Ba O Ti O O Ba O Ti O O Ba O Ti O O Fe Ni Fe Ni Fe Ni Fe Ni Fe Ni Fe Ni Fe Ni Fe Ni Fe Ni Fe Ni Fe Ni Fe Ni Fe Ni Fe Ni Fe Ni Fe Ni Fe Ni Fe Ni Fe Ni Fe Ni", "substrate_atoms": 50, "positions_from_the_learned_potential_A": [[0.01, 0.02, 7.06], [-2.0, 6.01, 7.02], [2.0, 2.07, 8.91], [1.99, 3.97, 8.92], [-0.01, 1.98, 8.93], [0.0, 0.01, 10.97], [-1.99, 6.01, 10.96], [1.99, 2.09, 12.93], [1.99, 3.95, 12.93], [-0.0, 1.97, 12.93], [-0.0, 0.01, 14.92], [-1.99, 6.01, 14.92], [1.99, 2.09, 16.91], [1.99, 3.95, 16.91], [-0.0, 1.97, 16.91], [-0.0, 0.01, 18.89], [-1.99, 6.01, 18.89], [1.94, 2.09, 20.84], [2.02, 3.94, 20.88], [0.04, 1.98, 20.89], [3.95, 4.03, 22.87], [-1.99, 6.01, 22.9], [1.96, 2.01, 24.83], [1.7, 3.88, 24.97], [0.04, 1.62, 24.98], [0.01, 4.06, 7.06], [1.98, 6.01, 7.02], [-1.97, 2.07, 8.91], [-1.99, 3.97, 8.92], [-0.01, 6.02, 8.93], [0.0, 4.05, 10.97], [1.99, 6.01, 10.96], [-1.99, 2.09, 12.93], [-1.99, 3.95, 12.93], [-0.0, 6.01, 12.93], [-0.0, 4.05, 14.92], [1.99, 6.01, 14.92], [-1.99, 2.09, 16.91], [-1.99, 3.95, 16.91], [-0.0, 6.01, 16.91], [-0.0, 4.05, 18.89], [1.99, 6.01, 18.89], [-2.03, 2.09, 20.84], [-1.99, 3.94, 20.89], [0.04, 5.99, 20.89], [0.02, 4.05, 22.86], [2.02, 6.0, 22.87], [-1.99, 2.11, 24.8], [-1.67, 3.98, 24.93], [0.0, 6.27, 24.94], [2.81, 4.3, 39.06], [2.01, 5.92, 37.32], [2.81, 4.3, 35.58], [2.01, 5.92, 33.84], [2.81, 4.3, 32.1], [2.01, 5.92, 30.36], [2.81, 4.3, 28.62], [2.01, 5.92, 26.88], [-2.76, 3.49, 39.06], [0.42, 1.07, 37.32], [-2.76, 3.49, 35.58], [0.42, 1.07, 33.84], [-2.76, 3.49, 32.1], [0.42, 1.07, 30.36], [-2.76, 3.49, 28.62], [0.42, 1.07, 26.88], [-1.96, 5.92, 39.06], [1.22, 3.49, 37.32], [-1.96, 5.92, 35.58], [1.22, 3.49, 33.84], [-1.96, 5.92, 32.1], [1.22, 3.49, 30.36], [-1.96, 5.92, 28.62], [1.22, 3.49, 26.88], [0.42, 5.11, 39.06], [-0.37, 6.72, 37.32], [0.42, 5.11, 35.58], [-0.37, 6.72, 33.84], [0.42, 5.11, 32.1], [-0.37, 6.72, 30.36], [0.42, 5.11, 28.62], [-0.37, 6.72, 26.88], [-0.37, 2.68, 39.06], [-1.17, 4.3, 37.32], [-0.37, 2.68, 35.58], [-1.17, 4.3, 33.84], [-0.37, 2.68, 32.1], [-1.17, 4.3, 30.36], [-0.37, 2.68, 28.62], [-1.17, 4.3, 26.88]], "relaxed_positions_A": [[0.01, 0.02, 7.06], [-2.0, 6.01, 7.02], [2.0, 2.07, 8.91], [1.99, 3.97, 8.92], [-0.01, 1.98, 8.93], [0.0, 0.01, 10.97], [-1.99, 6.01, 10.96], [1.99, 2.09, 12.93], [1.99, 3.95, 12.93], [0.0, 1.97, 12.93], [0.0, 0.01, 14.92], [-1.99, 6.01, 14.92], [1.99, 2.09, 16.91], [1.99, 3.95, 16.91], [0.0, 1.97, 16.91], [0.0, 0.01, 18.89], [-1.99, 6.01, 18.89], [1.94, 2.09, 20.86], [2.01, 3.94, 20.88], [0.03, 1.98, 20.88], [3.96, 4.03, 22.89], [-1.99, 6.01, 22.86], [1.98, 2.03, 24.79], [1.77, 3.94, 24.9], [0.02, 1.73, 24.91], [0.01, 4.06, 7.06], [1.98, 6.01, 7.02], [-1.97, 2.07, 8.91], [-1.99, 3.97, 8.92], [-0.01, 6.02, 8.93], [0.0, 4.05, 10.97], [1.99, 6.01, 10.96], [-1.99, 2.09, 12.93], [-1.99, 3.95, 12.93], [0.0, 6.01, 12.93], [0.0, 4.05, 14.92], [1.99, 6.01, 14.92], [-1.99, 2.09, 16.91], [-1.99, 3.95, 16.91], [0.0, 6.01, 16.91], [0.0, 4.05, 18.89], [1.99, 6.01, 18.89], [-2.03, 2.09, 20.89], [-1.99, 3.94, 20.89], [0.03, 5.99, 20.89], [0.0, 4.04, 22.88], [2.01, 6.01, 22.88], [-1.99, 2.06, 24.89], [-1.76, 3.98, 24.88], [-0.01, 6.22, 24.89], [2.8, 4.35, 38.99], [2.0, 5.97, 37.25], [2.8, 4.35, 35.51], [2.0, 5.97, 33.77], [2.8, 4.35, 32.03], [2.0, 5.97, 30.23], [2.84, 4.27, 28.58], [2.0, 5.96, 27.2], [-2.77, 3.54, 38.99], [0.41, 1.12, 37.25], [-2.77, 3.54, 35.51], [0.41, 1.12, 33.77], [-2.77, 3.54, 32.03], [0.42, 1.14, 30.31], [-2.81, 3.63, 28.57], [0.32, 1.25, 26.77], [-1.97, 5.97, 38.99], [1.21, 3.54, 37.25], [-1.97, 5.97, 35.51], [1.21, 3.54, 33.77], [-1.97, 5.97, 32.03], [1.22, 3.54, 30.32], [-1.98, 5.97, 28.48], [1.31, 3.66, 26.78], [0.41, 5.16, 38.99], [-0.38, 6.77, 37.25], [0.41, 5.16, 35.51], [-0.38, 6.77, 33.77], [0.41, 5.16, 32.03], [-0.39, 6.76, 30.32], [0.32, 5.13, 28.58], [-0.29, 6.66, 26.77], [-0.38, 2.74, 38.99], [-1.18, 4.35, 37.25], [-0.38, 2.74, 35.51], [-1.18, 4.35, 33.77], [-0.38, 2.74, 32.03], [-1.19, 4.36, 30.32], [-0.3, 2.79, 28.58], [-1.3, 4.26, 26.76]], "largest_force_eV_per_A": 0.028}, "notes_on_the_results": {"warnings": ["The Fermi level has reached r²SCAN's own conduction band, whose carriers hold it back, so the barriers are less sure. The edges are read just behind the relaxed atoms."]}, "run_times": ["structure search with the learned potential PET-MAD and D3 (90 atoms): 179 s on 16 vCPUs (AMD EPYC).", "r²SCAN+rVV10 potentials and edges of a bulk crystal in our DFT code (5 atoms): 7 s on 16 vCPUs (Intel Xeon).", "HSE06 band edges of a bulk crystal in our DFT code (5 atoms): 14 s on 16 vCPUs (Intel Xeon).", "r²SCAN+rVV10 relaxation of a slab in our DFT code, 6 runs (40 to 90 atoms): 81 to 3,613 s each on 16 vCPUs (Intel Xeon).", "r²SCAN+rVV10 single point of a slab in our DFT code, 2 runs (90 atoms): 309 to 617 s each on 60 vCPUs (AMD EPYC, Intel Xeon).", "r²SCAN+rVV10 single point of a slab in our DFT code, 3 runs (40 to 50 atoms): 61 to 224 s each on 16 vCPUs (Intel Xeon)."]}